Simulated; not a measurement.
{"series": "Adsorption of O2 on β-Si₃N₄(0001)", "what_changes": "how the surface is ended", "about": "These values are gathered from the members' own records, and the series may have further members that aren't given here. A pair of members is compared in the methods that have both. The methods disagree on it if two put it in opposite orders, each by more than any stated margin, and it's otherwise too close to tell if one is within that margin. Signs are counted likewise. A percentage is null where the mean size is within the margin. Agreement between methods doesn't show that they're right.", "quantities": [{"quantity": "adsorption energy, in eV", "methods_and_checks": ["Plane-wave PAW DFT, with one adsorbate in a periodic slab's cell. A learned potential proposed the poses, r²SCAN+rVV10 relaxed the best, and the other functionals took its lowest structure, which they relaxed again on metals and left as it was elsewhere, so another form may be lower in them. Each value is for the lowest structure found in which the adsorbate stays whole, counted from the clean slab and the free adsorbate, and is negative for binding. A member that reacted in every start, or in effect in its lowest structure, is missing. Reactions weren't searched for and no barrier was calculated, so a member with no remark on a lower product may be only metastable too. Members can also differ in their cell, as each one's coverage shows, and unlike surfaces in their slab's thickness and in how fully they're ended."], "members": [{"member": "bare β-Si₃N₄(0001)", "note": "0.7 per nm²; O bonded to the surface's Si at 1.69 Å; counted from a metastable form of the clean slab; the search also met a lower product of a reaction, at -2.65 eV in r²SCAN+rVV10; its class is unchecked against measurements", "r²SCAN+rVV10": -1.26, "rev-vdW-DF2": -1.41, "RPBE-D3": -0.96, "HSE06-D3": -1.1, "ωB97M-V": -1.24}, {"member": "β-Si₃N₄(0001) with 6.0 Cl and 6.0 NH per nm²", "note": "0.7 per nm²; no bond to the surface; its class is unchecked against measurements", "r²SCAN+rVV10": -0.1, "rev-vdW-DF2": -0.08, "RPBE-D3": -0.08, "HSE06-D3": -0.08, "ωB97M-V": -0.1}, {"member": "β-Si₃N₄(0001) with 6.0 F and 6.0 NH per nm²", "note": "0.7 per nm²; no bond to the surface; its class is unchecked against measurements", "r²SCAN+rVV10": -0.17, "rev-vdW-DF2": -0.12, "RPBE-D3": -0.12, "HSE06-D3": -0.12, "ωB97M-V": -0.15}, {"member": "β-Si₃N₄(0001) with 6.0 Si–H and 6.0 NH per nm²", "note": "0.7 per nm²; O bonded to the surface's Si at 1.67 Å, hydrogen-bonded, in effect a substitution, in which an H of the slab has moved from Si to N; the search also met a lower product of a reaction, at -2.46 eV in r²SCAN+rVV10; its class is unchecked against measurements", "r²SCAN+rVV10": -1.84, "rev-vdW-DF2": -1.84, "RPBE-D3": -1.49, "HSE06-D3": -1.72, "ωB97M-V": -1.93}, {"member": "β-Si₃N₄(0001) with 6.0 NH₂ and 6.0 NH per nm²", "note": "0.7 per nm²; no bond to the surface; its class is unchecked against measurements", "r²SCAN+rVV10": -0.13, "rev-vdW-DF2": -0.1, "RPBE-D3": -0.1, "HSE06-D3": -0.1, "ωB97M-V": -0.12}, {"member": "β-Si₃N₄(0001) with 6.0 OH and 6.0 NH per nm²", "note": "0.7 per nm²; no bond to the surface; counted from a metastable form of the clean slab; its class is unchecked against measurements", "r²SCAN+rVV10": -0.16, "rev-vdW-DF2": -0.11, "RPBE-D3": -0.1, "HSE06-D3": -0.11, "ωB97M-V": -0.15}], "agreement": {"margin": 0.05, "all methods": {"on_each_member's_sign": {"agree": 6, "disagree": 0}, "on_each_pair's_order": {"agree": 9, "disagree": 0, "too_close_to_tell": 6}}, "rev-vdW-DF2 against r²SCAN+rVV10": {"on_each_member's_sign": {"agree": 6, "disagree": 0}, "on_each_pair's_order": {"agree": 9, "disagree": 0, "too_close_to_tell": 6}, "mean_difference": 0.0, "mean_absolute_difference_as_percent_of_the_mean_size": 8.2, "mean_absolute_difference_in_changes_between_members_as_percent_of_their_mean_size": 9.6}, "RPBE-D3 against r²SCAN+rVV10": {"on_each_member's_sign": {"agree": 6, "disagree": 0}, "on_each_pair's_order": {"agree": 9, "disagree": 0, "too_close_to_tell": 6}, "mean_difference": 0.135, "mean_absolute_difference_as_percent_of_the_mean_size": 22.1, "mean_absolute_difference_in_changes_between_members_as_percent_of_their_mean_size": 20.4}, "HSE06-D3 against r²SCAN+rVV10": {"on_each_member's_sign": {"agree": 6, "disagree": 0}, "on_each_pair's_order": {"agree": 9, "disagree": 0, "too_close_to_tell": 6}, "mean_difference": 0.0717, "mean_absolute_difference_as_percent_of_the_mean_size": 11.7, "mean_absolute_difference_in_changes_between_members_as_percent_of_their_mean_size": 8.0}, "ωB97M-V against r²SCAN+rVV10": {"on_each_member's_sign": {"agree": 6, "disagree": 0}, "on_each_pair's_order": {"agree": 9, "disagree": 0, "too_close_to_tell": 6}, "mean_difference": -0.005, "mean_absolute_difference_as_percent_of_the_mean_size": 4.1, "mean_absolute_difference_in_changes_between_members_as_percent_of_their_mean_size": 5.0}}}]}